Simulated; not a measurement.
{"material": "I4₁/amd YSi₂(101) on R-3m Bi₂Te₃(0001)", "family": "metals on semiconductors and insulators", "design": {"substrate": "Bi2Te3", "film": "YSi2", "fit": 1}, "method": "One abrupt interface between two stoichiometric slabs in vacuum, at 0 K, with the film strained to the substrate. Indices are on the axes of each space group's standard setting. Each crystal was relaxed beforehand in r²SCAN+rVV10 in VASP. The learned potential PET-MAD ranked its faces and endings, and with D3 chose the arrangement, and but for magnetic metals and some other magnets set the film's thinning and inner displacements and each slab's far face, which DFT holds as they are. r²SCAN+rVV10 in our DFT code (PAW, 480 eV, dipole correction) relaxed up to 6 Å on each side of the interface, and the same atoms of each slab alone, for up to three pairs of endings. The values are those of the pair with the highest work of separation less the cost of its two cuts, which is the potential's less what the bare slabs gain in DFT. Band edges are those of the unstrained bulk crystals in HSE06, plus any spin–orbit shift, lined up by the atoms' potentials in each slab's middle, and followed to the interface along any field there. The spin–orbit shifts of Bi₂Te₃ are HSE06's own, on that build. They're how far the whole zone's edges move, against the mean potential, when the coupling is turned on.", "check_against_measurements": {"summary": "The barriers were compared with published measurements on 249 pairs, whatever face was measured and with a pair's two barriers related by its measured gap, and were 0.45 eV off for electrons and 0.53 for holes (root mean square), with the largest misses on wide gaps. Their differences between two substrates under one metal beat predicting none, though for electrons only narrowly without the gaps of over 5 eV, but those between two metals on one substrate didn't: they were 0.44 eV off against 0.38, though 70% of those measured at 0.2 eV or more had the right sign. The works were compared with those of 62 pairs, mostly from liquid drops on ceramics or glass and then raised by 28% (the median by which the solid metals' calculated surface energies exceed their liquids' measured surface tensions), and were 0.76 J/m² too high on average, most of all on nitrides, SiC and diamond, and their differences were worse than predicting none (1.04 against 0.54 J/m²). The dipole is unchecked. Where two metals' barriers were calculated to differ by 0.65 eV or more, the measured difference was typically a third of that, so a ranking of metals is the calculation's, and may not hold in real contacts. The 25 electron barriers that were calculated at 0.6 eV or less, with 1.5 eV or more for holes, were 0.5 eV too low on average. About a fifth of the library was added after this comparison: most of its magnets, ordered alloys and semimetals, every crystal of over 24 atoms, and those with Pr, Nd or a noble gas. Eleven electron barriers with those metals, seven of them Cr's, were then 0.77 eV off, or 0.43 without Cr on BN, which was 2.2 eV too low. Three more were stopped unfinished.", "properties": {"electron barrier": {"bar": "missed, with an error in a change of substrate of 0.63 eV, against a bar of 0.40 and 1.31 for predicting no change", "least_change_taken_as_resolved": "0.65 eV"}, "hole barrier": {"bar": "missed, with an error in a change of substrate of 0.80 eV, against a bar of 0.40 and 1.71 for predicting no change", "least_change_taken_as_resolved": "0.8 eV"}}, "failed": {"a barrier's change between two metals on one substrate": "an error of 0.44 eV, against a bar of 0.40 and 0.38 for predicting no change", "work of separation": "an error in a change of 1.04 J/m², against a bar of 0.45 and 0.54 for predicting no change"}}, "known_limit": "Against measurements of liquid metals on crystals with a gap, this method's works of separation did worse than predicting no change. They are those of ideal, clean faces, and can be many times the measured ones, above all on diamond, SiC and nitrides. Our DFT code often warns that a k-mesh, which is shifted off Γ, lacks the crystal's symmetry. For 107 bulk crystals with that warning, the HSE06 gaps were within 0.1 eV of VASP's. Its effect on the slabs is untested.", "warnings": ["Nothing tests how far the two crystals would react in time, or whether this interface could be grown. Other faces, endings or oxygen contents can give very different values."], "caution": "Some of these results are doubtful; see the notes after them.", "substrate": {"formula": "Bi2Te3", "space_group": "R-3m", "lattice_lengths_A": [4.393, 4.393, 31.582], "face": "(0001)", "cells_in_the_ending": 1, "outer_planes_before_relaxing": "Te, Bi at 1.7 Å", "on_the_relaxed_bare_face": "each element's outermost atom lies at a depth of 0.0 Å for Te and 1.7 Å for Bi", "hse06_gap_eV": 0.08, "r2scan_rvv10_gap_without_spin_orbit_coupling_eV": 0.72, "spin_orbit_coupling_included": true, "bare_ionisation_energy_eV": 5.3, "bare_electron_affinity_eV": 5.21}, "film": {"formula": "YSi2", "space_group": "I4_1/amd", "lattice_lengths_A": [3.953, 3.953, 14.593], "face": "(101)", "cells_in_the_ending": 1, "outer_planes_before_relaxing": "Si, Y at 0.6 Å, Y at 1.6 Å, Si at 2.2 Å", "on_the_relaxed_bare_face": "each element's outermost atom lies at a depth of 0.0 Å for Si and 0.7 Å for Y", "note": "The lattice lengths are the unstrained crystal's, and the bare levels the strained film's.", "bare_work_function_eV": 3.65}, "fit": "4 cells of YSi₂(101) on 7 of Bi₂Te₃(0001), with [11-1] along [10-10], in 117.0 Å² and 201 atoms; the film is strained by +0.5% and −2.6% in the plane and +1.4% along its normal", "values": {"electron_barrier_eV": null, "hole_barrier_eV": null, "work_of_separation_J_per_m2": 0.87, "shortest_distance_across_A": 2.95, "interface_dipole_eV": null}, "standard_errors": {"electron_barrier_eV": null, "hole_barrier_eV": null, "interface_dipole_eV": null}, "definitions": {"electron_barrier_eV": "The substrate's conduction edge less the Fermi level.", "hole_barrier_eV": "The Fermi level less the substrate's valence edge.", "work_of_separation_J_per_m2": "The energy to part the interface into two relaxed slabs, with the film still strained.", "shortest_distance_across_A": "The shortest distance between an atom of the substrate and one of the film.", "interface_dipole_eV": "How far joining raises the film's levels against the substrate's, from where a common vacuum level puts them.", "standard_errors": "Rough allowances for tied endings, a field in a slab, charge in r²SCAN's bands or a semimetal's gap on the k-mesh. They aren't statistical, and leave out the method's own error."}, "search": ["the learned potential PET-MAD, with D3's dispersion, relaxed 48 placings of 3 pairs of endings, and has a work of separation of 0.96 J/m² for this one", "Bi₂Te₃ ends, before relaxing and in one cell of its face, in Te, Bi at 1.7 Å", "YSi₂ ends, before relaxing and in one cell of its face, in Si, Y at 0.6 Å, Y at 1.6 Å, Si at 2.2 Å"], "other_endings": null, "bonding": "shortest distance across 2.95 Å (Y–Te, the film's atom first); contacts within 1.17 times their covalent radii and 0.7 Å of both atoms' shortest: Y–Te 8.5 per nm² at 2.95–3.40 Å", "structure": {"cell_A": [[0.0, 7.609, 0.0], [-15.376, -3.805, 0.0], [0.0, 0.0, 60.48]], "symbols": "Te Bi Te Bi Te Te Bi Te Bi Te Te Bi Te Bi Te Te Bi Te Bi Te Te Bi Te Bi Te Te Bi Te Bi Te Te Bi Te Bi Te Te Bi Te Bi Te Te Bi Te Bi Te Te Bi Te Bi Te Te Bi Te Bi Te Te Bi Te Bi Te Te Bi Te Bi Te Te Bi Te Bi Te Te Bi Te Bi Te Te Bi Te Bi Te Te Bi Te Bi Te Te Bi Te Bi Te Te Bi Te Bi Te Te Bi Te Bi Te Te Bi Te Bi Te Si Si Si Y Y Si Si Si Si Y Y Si Si Si Si Y Y Si Si Si Si Y Y Si Si Si Si Y Y Si Si Si Si Y Y Si Si Si Si Y Y Si Si Si Si Y Y Si Si Si Si Y Y Si Si Si Si Y Y Si Si Si Si Y Y Si Si Si Si Y Y Si Si Si Si Y Y Si Si Si Si Y Y Si Si Si Si Y Y Si Si Si Si Y Y Si", "substrate_atoms": 105, "positions_from_the_learned_potential_A": [[-13.17, 0.0, 7.4], [-10.98, 1.27, 9.11], [-13.18, 2.54, 11.17], [-13.18, 0.0, 13.21], [-10.98, 1.27, 14.93], [-13.18, 2.54, 17.94], [-10.98, 3.8, 19.66], [-10.98, 1.27, 21.7], [-13.18, 2.54, 23.74], [-10.98, 3.8, 25.46], [-10.98, 1.27, 28.47], [-13.18, 2.54, 30.19], [-13.11, 0.08, 32.23], [-11.04, 1.27, 34.27], [-13.28, 2.61, 35.85], [-8.78, 0.0, 7.4], [-6.58, 1.27, 9.11], [-8.78, 2.54, 11.17], [-8.79, 0.0, 13.21], [-6.59, 1.27, 14.93], [-8.79, 2.54, 17.94], [-6.59, 3.8, 19.66], [-6.59, 1.27, 21.7], [-8.79, 2.54, 23.74], [-6.59, 3.8, 25.46], [-6.59, 1.27, 28.47], [-8.79, 2.54, 30.19], [-8.69, -0.01, 32.46], [-6.51, 1.21, 34.18], [-8.75, 2.5, 36.28], [-10.98, 3.81, 7.4], [-8.78, 5.08, 9.11], [-10.98, -1.26, 11.17], [-10.98, 3.8, 13.21], [-8.79, 5.07, 14.93], [-10.98, -1.27, 17.94], [-8.79, -0.0, 19.66], [-8.79, 5.07, 21.7], [-10.98, -1.27, 23.74], [-8.79, -0.0, 25.46], [-8.79, 5.07, 28.47], [-10.98, -1.27, 30.19], [-10.95, 3.77, 32.15], [-8.89, 4.96, 34.29], [-11.07, -1.22, 36.0], [-4.39, 0.0, 7.4], [-2.19, 1.27, 9.11], [-4.39, 2.54, 11.17], [-4.39, 0.0, 13.21], [-2.2, 1.27, 14.93], [-4.39, 2.54, 17.94], [-2.2, 3.8, 19.66], [-2.2, 1.27, 21.7], [-4.39, 2.54, 23.74], [-2.2, 3.8, 25.46], [-2.2, 1.27, 28.47], [-4.39, 2.54, 30.19], [-4.44, -0.13, 32.36], [-0.68, 2.26, 35.39], [-4.12, 3.0, 37.15], [-6.58, 3.81, 7.4], [-4.39, 5.08, 9.11], [-6.59, -1.26, 11.17], [-6.59, 3.8, 13.21], [-4.39, 5.07, 14.93], [-6.59, -1.27, 17.94], [-4.39, -0.0, 19.66], [-4.39, 5.07, 21.7], [-6.59, -1.27, 23.74], [-4.39, -0.0, 25.46], [-4.39, 5.07, 28.47], [-6.59, -1.27, 30.19], [-6.68, 3.72, 32.29], [-4.31, 5.01, 34.26], [-6.6, -1.44, 35.88], [-15.37, -3.8, 7.4], [-13.17, -2.53, 9.11], [-15.37, -1.26, 11.17], [-15.38, -3.8, 13.21], [-13.18, -2.54, 14.93], [-15.38, -1.27, 17.94], [-13.18, -0.0, 19.66], [-13.18, -2.54, 21.7], [-15.38, -1.27, 23.74], [-13.18, -0.0, 25.46], [-13.18, -2.54, 28.47], [-0.0, 2.54, 30.19], [-15.37, -3.72, 32.14], [-13.35, -2.42, 34.24], [-15.3, 0.08, 37.69], [-2.19, 3.81, 7.4], [-15.37, 1.27, 9.11], [-2.19, 6.34, 11.17], [-2.2, 3.8, 13.21], [-0.0, 5.07, 14.93], [-2.2, 6.34, 17.94], [-0.0, 7.61, 19.66], [-0.0, 5.07, 21.7], [-2.2, 6.34, 23.74], [-0.0, 7.61, 25.46], [-15.38, 1.27, 28.47], [-2.2, 6.34, 30.19], [-2.22, 3.8, 32.12], [-0.19, 5.08, 34.12], [-2.3, 6.56, 35.74], [-2.7, 6.64, 53.08], [-4.91, -0.29, 52.71], [-1.68, 2.88, 52.2], [-4.16, 4.5, 51.51], [-3.15, 0.71, 50.47], [-1.79, 3.31, 49.91], [-2.38, 5.48, 49.24], [-4.6, 6.16, 48.92], [-1.35, 1.69, 48.26], [-3.87, 3.4, 47.63], [-2.84, -0.41, 46.66], [-1.53, 2.29, 46.02], [-2.12, 4.49, 45.39], [-4.33, 5.15, 45.04], [-4.92, -0.26, 44.4], [-3.62, 2.46, 43.75], [-2.6, 6.18, 42.83], [-5.1, 0.35, 42.16], [-1.88, 3.43, 41.44], [-4.08, 4.16, 41.12], [-4.68, 6.34, 40.53], [-3.37, 1.41, 39.75], [-2.48, 5.31, 38.63], [-4.9, -0.58, 38.35], [-6.55, 5.69, 53.08], [-8.76, -1.24, 52.71], [-5.52, 1.92, 52.2], [-8.0, 3.55, 51.51], [-6.99, -0.24, 50.47], [-5.63, 2.36, 49.91], [-6.23, 4.53, 49.24], [-8.44, 5.21, 48.92], [-5.19, 0.74, 48.26], [-7.71, 2.45, 47.63], [-6.69, -1.36, 46.66], [-5.38, 1.34, 46.02], [-5.96, 3.54, 45.39], [-8.18, 4.2, 45.04], [-8.76, -1.22, 44.4], [-7.45, 1.51, 43.76], [-6.42, 5.23, 42.81], [-8.95, -0.59, 42.19], [-5.68, 2.52, 41.45], [-7.88, 3.19, 41.04], [-8.49, 5.4, 40.58], [-7.18, 0.39, 39.95], [-6.26, 4.49, 38.69], [-8.76, -1.52, 38.41], [-10.39, 4.74, 53.08], [-12.6, -2.2, 52.71], [-9.36, 0.97, 52.2], [-11.84, 2.6, 51.51], [-10.83, -1.19, 50.47], [-9.47, 1.41, 49.91], [-10.07, 3.58, 49.24], [-12.29, 4.26, 48.92], [-9.04, -0.22, 48.26], [-11.56, 1.5, 47.63], [-10.53, -2.31, 46.66], [-9.22, 0.39, 46.02], [-9.81, 2.58, 45.39], [-12.02, 3.25, 45.04], [-12.61, -2.17, 44.4], [-11.3, 0.56, 43.76], [-10.24, 4.26, 42.82], [-12.77, -1.56, 42.2], [-9.52, 1.59, 41.49], [-11.75, 2.19, 41.11], [-12.32, 4.39, 40.62], [-11.01, -0.59, 40.0], [-10.05, 3.49, 38.91], [-12.5, -2.56, 38.44], [-14.23, 3.78, 53.08], [-1.07, 0.66, 52.71], [-13.21, 0.02, 52.2], [-0.31, 5.46, 51.51], [-14.68, -2.14, 50.47], [-13.32, 0.45, 49.91], [-13.92, 2.63, 49.24], [-0.76, 7.11, 48.92], [-12.88, -1.17, 48.26], [-0.02, 4.36, 47.63], [-14.38, -3.26, 46.66], [-13.06, -0.56, 46.02], [-13.65, 1.63, 45.39], [-0.49, 6.1, 45.04], [-1.08, 0.69, 44.4], [-15.16, -0.41, 43.77], [-14.13, 3.33, 42.83], [-1.31, 1.26, 42.16], [-13.41, 0.61, 41.5], [-0.26, 5.08, 41.23], [-0.94, 7.21, 40.52], [-14.82, -1.63, 40.02], [-13.94, 2.51, 38.91], [-0.99, 0.3, 38.34]], "relaxed_positions_A": [[-13.17, 0.0, 7.4], [-10.98, 1.27, 9.11], [-13.18, 2.54, 11.17], [-13.18, 0.0, 13.21], [-10.98, 1.27, 14.93], [-13.18, 2.54, 17.94], [-10.98, 3.8, 19.66], [-10.98, 1.27, 21.7], [-13.18, 2.54, 23.74], [-10.98, 3.8, 25.46], [-10.98, 1.27, 28.47], [-13.18, 2.54, 30.19], [-13.11, 0.06, 32.22], [-11.06, 1.29, 34.27], [-13.32, 2.57, 35.82], [-8.78, 0.0, 7.4], [-6.58, 1.27, 9.11], [-8.78, 2.54, 11.17], [-8.79, 0.0, 13.21], [-6.59, 1.27, 14.93], [-8.79, 2.54, 17.94], [-6.59, 3.8, 19.66], [-6.59, 1.27, 21.7], [-8.79, 2.54, 23.74], [-6.59, 3.8, 25.46], [-6.59, 1.27, 28.47], [-8.79, 2.54, 30.19], [-8.71, -0.01, 32.42], [-6.53, 1.14, 34.08], [-8.82, 2.49, 36.21], [-10.98, 3.81, 7.4], [-8.78, 5.08, 9.11], [-10.98, -1.26, 11.17], [-10.98, 3.8, 13.21], [-8.79, 5.07, 14.93], [-10.98, -1.27, 17.94], [-8.79, 0.0, 19.66], [-8.79, 5.07, 21.7], [-10.98, -1.27, 23.74], [-8.79, 0.0, 25.46], [-8.79, 5.07, 28.47], [-10.98, -1.27, 30.19], [-10.94, 3.79, 32.16], [-8.9, 4.96, 34.34], [-11.13, -1.19, 36.01], [-4.39, 0.0, 7.4], [-2.19, 1.27, 9.11], [-4.39, 2.54, 11.17], [-4.39, 0.0, 13.21], [-2.2, 1.27, 14.93], [-4.39, 2.54, 17.94], [-2.2, 3.8, 19.66], [-2.2, 1.27, 21.7], [-4.39, 2.54, 23.74], [-2.2, 3.8, 25.46], [-2.2, 1.27, 28.47], [-4.39, 2.54, 30.19], [-4.41, -0.14, 32.4], [-0.71, 2.23, 35.39], [-4.19, 2.97, 37.09], [-6.58, 3.81, 7.4], [-4.39, 5.08, 9.11], [-6.59, -1.26, 11.17], [-6.59, 3.8, 13.21], [-4.39, 5.07, 14.93], [-6.59, -1.27, 17.94], [-4.39, 0.0, 19.66], [-4.39, 5.07, 21.7], [-6.59, -1.27, 23.74], [-4.39, 0.0, 25.46], [-4.39, 5.07, 28.47], [-6.59, -1.27, 30.19], [-6.65, 3.72, 32.3], [-4.31, 4.96, 34.35], [-6.59, -1.43, 35.93], [-15.37, -3.8, 7.4], [-13.17, -2.53, 9.11], [-15.37, -1.26, 11.17], [-15.38, -3.8, 13.21], [-13.18, -2.54, 14.93], [-15.38, -1.27, 17.94], [-13.18, 0.0, 19.66], [-13.18, -2.54, 21.7], [-15.38, -1.27, 23.74], [-13.18, 0.0, 25.46], [-13.18, -2.54, 28.47], [0.0, 2.54, 30.19], [-15.38, -3.73, 32.13], [-13.37, -2.43, 34.24], [-15.34, 0.04, 37.68], [-2.19, 3.81, 7.4], [-15.37, 1.27, 9.11], [-2.19, 6.34, 11.17], [-2.2, 3.8, 13.21], [0.0, 5.07, 14.93], [-2.2, 6.34, 17.94], [0.0, 7.61, 19.66], [0.0, 5.07, 21.7], [-2.2, 6.34, 23.74], [0.0, 7.61, 25.46], [-15.38, 1.27, 28.47], [-2.2, 6.34, 30.19], [-2.24, 3.79, 32.11], [-0.22, 5.03, 34.12], [-2.27, 6.52, 35.78], [-2.7, 6.59, 53.09], [-4.91, -0.34, 52.72], [-1.67, 2.83, 52.21], [-4.15, 4.46, 51.52], [-3.14, 0.66, 50.48], [-1.78, 3.26, 49.92], [-2.38, 5.44, 49.25], [-4.6, 6.12, 48.93], [-1.34, 1.64, 48.27], [-3.86, 3.36, 47.64], [-2.84, -0.45, 46.68], [-1.53, 2.24, 46.03], [-2.12, 4.44, 45.4], [-4.33, 5.1, 45.05], [-4.92, -0.31, 44.41], [-3.62, 2.47, 43.72], [-2.6, 6.18, 42.86], [-5.1, 0.37, 42.19], [-1.87, 3.43, 41.4], [-4.07, 4.18, 41.11], [-4.66, 6.36, 40.54], [-3.33, 1.38, 39.77], [-2.45, 5.27, 38.72], [-4.87, -0.6, 38.35], [-6.54, 5.64, 53.09], [-8.75, -1.29, 52.72], [-5.52, 1.88, 52.21], [-8.0, 3.51, 51.52], [-6.98, -0.29, 50.48], [-5.63, 2.31, 49.92], [-6.22, 4.48, 49.25], [-8.44, 5.16, 48.93], [-5.19, 0.69, 48.27], [-7.71, 2.41, 47.64], [-6.68, -1.41, 46.68], [-5.37, 1.29, 46.03], [-5.96, 3.49, 45.4], [-8.17, 4.15, 45.05], [-8.76, -1.26, 44.41], [-7.46, 1.53, 43.7], [-6.43, 5.24, 42.83], [-8.97, -0.58, 42.21], [-5.67, 2.53, 41.41], [-7.89, 3.19, 41.06], [-8.5, 5.4, 40.61], [-7.14, 0.34, 40.01], [-6.2, 4.46, 38.83], [-8.69, -1.56, 38.41], [-10.39, 4.69, 53.09], [-12.6, -2.24, 52.72], [-9.36, 0.93, 52.21], [-11.84, 2.55, 51.52], [-10.83, -1.24, 50.48], [-9.47, 1.36, 49.92], [-10.07, 3.53, 49.25], [-12.28, 4.21, 48.93], [-9.03, -0.26, 48.27], [-11.55, 1.45, 47.64], [-10.53, -2.36, 46.68], [-9.22, 0.34, 46.03], [-9.8, 2.54, 45.4], [-12.02, 3.2, 45.05], [-12.6, -2.21, 44.41], [-11.3, 0.57, 43.72], [-10.25, 4.24, 42.82], [-12.78, -1.56, 42.21], [-9.53, 1.58, 41.42], [-11.75, 2.17, 41.05], [-12.35, 4.38, 40.63], [-10.98, -0.66, 40.0], [-10.04, 3.5, 38.93], [-12.52, -2.61, 38.43], [-14.23, 3.74, 53.09], [-1.07, 0.61, 52.72], [-13.2, -0.03, 52.21], [-0.31, 5.41, 51.52], [-14.67, -2.19, 50.48], [-13.31, 0.41, 49.92], [-13.91, 2.58, 49.25], [-0.75, 7.07, 48.93], [-12.87, -1.21, 48.27], [-0.02, 4.31, 47.64], [-14.37, -3.31, 46.68], [-13.06, -0.61, 46.03], [-13.65, 1.59, 45.4], [-0.48, 6.05, 45.05], [-1.07, 0.64, 44.41], [-15.15, -0.41, 43.75], [-14.12, 3.3, 42.85], [-1.3, 1.28, 42.18], [-13.41, 0.59, 41.46], [-0.25, 5.09, 41.18], [-0.92, 7.23, 40.52], [-14.8, -1.65, 40.04], [-13.96, 2.46, 38.93], [-0.97, 0.28, 38.33]], "largest_force_eV_per_A": 0.019}, "notes_on_the_results": {"warnings": ["Spin–orbit coupling may close or invert Bi₂Te₃'s gap, so its edges may be out by a few tenths of an eV.", "The joined cell has rearranged, moving an atom of Te in Bi₂Te₃ by 2.1 Å, and another search could end elsewhere.", "The comparison with measurements had no search of the whole zone, and took every spin–orbit shift from r²SCAN, so it doesn't test how the edges of Bi₂Te₃ are found here."], "why_null": "Values of electron_barrier_eV, hole_barrier_eV, interface_dipole_eV and other_endings that aren't known to be sound are left out."}, "run_times": ["structure search with the learned potential PET-MAD and D3 (201 atoms): 332 s on 16 vCPUs (AMD EPYC).", "r²SCAN+rVV10 potentials and edges of a bulk crystal in our DFT code (5 atoms): 7 s on 16 vCPUs (AMD EPYC).", "HSE06 band edges of a bulk crystal in our DFT code (5 atoms): 10 s on 16 vCPUs (AMD EPYC).", "r²SCAN+rVV10 relaxation of a slab in our DFT code, 7 runs (96 to 201 atoms): 40 to 1,725 s each on 16 vCPUs (AMD EPYC).", "r²SCAN+rVV10 single point of a slab in our DFT code, 3 runs (201 atoms): 217 to 360 s each on 60 vCPUs (Intel Xeon).", "r²SCAN+rVV10 single point of a slab in our DFT code, 4 runs (96 to 105 atoms): 59 to 106 s each on 16 vCPUs (AMD EPYC, Intel Xeon).", "HSE06 band edges of Bi₂Te₃, at listed points and over the zone, in our DFT code (5 atoms): 14 s on 16 vCPUs (AMD EPYC).", "HSE06 band edges of Bi₂Te₃ over the zone, without and with spin–orbit coupling, each started from r²SCAN, in our DFT code (5 atoms): 174 s on 16 vCPUs (Intel Xeon)."]}